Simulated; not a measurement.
{"series": "Adsorption of N2 on hydroxylated HfO₂", "what_changes": "its form and face", "about": "These values are gathered from the members' own records, and the series may have further members that aren't given here. A pair of members is compared in the methods that have both. The methods disagree on it if two put it in opposite orders, each by more than any stated margin, and it's otherwise too close to tell if one is within that margin. Signs are counted likewise. A percentage is null where the mean size is within the margin. Agreement between methods doesn't show that they're right.", "quantities": [{"quantity": "adsorption energy, in eV", "methods_and_checks": ["Plane-wave PAW DFT, with one adsorbate in a periodic slab's cell. A learned potential proposed the poses, r²SCAN+rVV10 relaxed the best, and the other functionals took its lowest structure, which they relaxed again on metals and left as it was elsewhere, so another form may be lower in them. Each value is for the lowest structure found in which the adsorbate stays whole, counted from the clean slab and the free adsorbate, and is negative for binding. A member that reacted in every start, or in effect in its lowest structure, is missing. Reactions weren't searched for and no barrier was calculated, so a member with no remark on a lower product may be only metastable too. Members can also differ in their cell, as each one's coverage shows, and unlike surfaces in their slab's thickness and in how fully they're ended."], "members": [{"member": "hydroxylated monoclinic HfO₂(-111), with 2.3 terminal OH and 2.3 bridging OH per nm²", "note": "0.8 per nm²; N bonded to the surface's Hf at 2.56 Å; its class is unchecked against measurements", "r²SCAN+rVV10": -0.39, "rev-vdW-DF2": -0.3, "RPBE-D3": -0.23, "HSE06-D3": -0.36, "ωB97M-V": -0.38}, {"member": "hydroxylated monoclinic HfO₂(001), with 7.6 bridging OH per nm²", "note": "0.9 per nm²; N bonded to the surface's Hf at 2.73 Å; its class is unchecked against measurements", "r²SCAN+rVV10": -0.25, "rev-vdW-DF2": -0.17, "RPBE-D3": -0.12, "HSE06-D3": -0.21, "ωB97M-V": -0.24}, {"member": "amorphous HfO₂ with 6.7 OH per nm²", "note": "0.8 per nm²; N bonded to the surface's Hf at 2.72 Å, reaching below the outermost atoms; its class is unchecked against measurements", "r²SCAN+rVV10": -0.31, "rev-vdW-DF2": -0.24, "RPBE-D3": -0.22, "HSE06-D3": -0.3, "ωB97M-V": -0.31}], "agreement": {"margin": 0.05, "all methods": {"on_each_member's_sign": {"agree": 3, "disagree": 0}, "on_each_pair's_order": {"agree": 2, "disagree": 0, "too_close_to_tell": 1}}, "rev-vdW-DF2 against r²SCAN+rVV10": {"on_each_member's_sign": {"agree": 3, "disagree": 0}, "on_each_pair's_order": {"agree": 3, "disagree": 0}, "mean_difference": 0.08, "mean_absolute_difference_as_percent_of_the_mean_size": 25.3, "mean_absolute_difference_in_changes_between_members_as_percent_of_their_mean_size": 14.3}, "RPBE-D3 against r²SCAN+rVV10": {"on_each_member's_sign": {"agree": 3, "disagree": 0}, "on_each_pair's_order": {"agree": 2, "disagree": 0, "too_close_to_tell": 1}, "mean_difference": 0.127, "mean_absolute_difference_as_percent_of_the_mean_size": 40.0, "mean_absolute_difference_in_changes_between_members_as_percent_of_their_mean_size": 50.0}, "HSE06-D3 against r²SCAN+rVV10": {"on_each_member's_sign": {"agree": 3, "disagree": 0}, "on_each_pair's_order": {"agree": 3, "disagree": 0}, "mean_difference": 0.0267, "mean_absolute_difference_as_percent_of_the_mean_size": 8.4, "mean_absolute_difference_in_changes_between_members_as_percent_of_their_mean_size": 21.4}, "ωB97M-V against r²SCAN+rVV10": {"on_each_member's_sign": {"agree": 3, "disagree": 0}, "on_each_pair's_order": {"agree": 3, "disagree": 0}, "mean_difference": 0.00667, "mean_absolute_difference_as_percent_of_the_mean_size": 2.1, "mean_absolute_difference_in_changes_between_members_as_percent_of_their_mean_size": 7.1}}}]}